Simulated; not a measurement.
{"series": "Adsorption of the compounds MCl5 on hydroxylated α-Al₂O₃(0001), with 15.3 bridging OH per nm²", "what_changes": "the central atom M", "about": "These values are gathered from the members' own records, and the series may have further members that aren't given here. A pair of members is compared in the methods that have both. The methods disagree on it if two put it in opposite orders, each by more than any stated margin, and it's otherwise too close to tell if one is within that margin. Signs are counted likewise. A percentage is null where the mean size is within the margin. Agreement between methods doesn't show that they're right.", "quantities": [{"quantity": "adsorption energy, in eV", "methods_and_checks": ["Plane-wave PAW DFT, with one adsorbate in a periodic slab's cell. A learned potential proposed the poses, r²SCAN+rVV10 relaxed the best, and the other functionals took its lowest structure, which they relaxed again on metals and left as it was elsewhere, so another form may be lower in them. Each value is for the lowest structure found in which the adsorbate stays whole, counted from the clean slab and the free adsorbate, and is negative for binding. A member that reacted in every start, or in effect in its lowest structure, is missing. Reactions weren't searched for and no barrier was calculated, so a member with no remark on a lower product may be only metastable too. Members can also differ in their cell, as each one's coverage shows, and unlike surfaces in their slab's thickness and in how fully they're ended."], "members": [{"member": "NbCl5", "note": "0.7 per nm²; Nb bonded to the surface's O at 1.84 Å, hydrogen-bonded, with 1 Al–O and 1 O–H bonds of the slab opened; its class is unchecked against measurements", "r²SCAN+rVV10": -1.6, "rev-vdW-DF2": -1.5, "RPBE-D3": -1.48, "HSE06-D3": -1.85, "ωB97M-V": -1.63}, {"member": "MoCl5", "note": "0.7 per nm²; Mo bonded to the surface's O at 1.78 Å, hydrogen-bonded, with 1 Al–O and 1 O–H bonds of the slab opened; its class is unchecked against measurements", "r²SCAN+rVV10": -1.96, "rev-vdW-DF2": -1.84, "RPBE-D3": -1.89, "HSE06-D3": -2.26, "ωB97M-V": -2.0}, {"member": "TaCl5", "note": "0.7 per nm²; Ta bonded to the surface's O at 1.86 Å, hydrogen-bonded, with 1 Al–O and 1 O–H bonds of the slab opened; its class is unchecked against measurements", "r²SCAN+rVV10": -1.67, "rev-vdW-DF2": -1.56, "RPBE-D3": -1.56, "HSE06-D3": -1.94, "ωB97M-V": -1.7}, {"member": "WCl5", "note": "0.7 per nm²; W bonded to the surface's O at 1.80 Å, hydrogen-bonded, with 1 Al–O and 1 O–H bonds of the slab opened; its class is unchecked against measurements", "r²SCAN+rVV10": -2.11, "rev-vdW-DF2": -1.98, "RPBE-D3": -2.03, "HSE06-D3": -2.43, "ωB97M-V": -2.16}], "agreement": {"margin": 0.05, "all methods": {"on_each_member's_sign": {"agree": 4, "disagree": 0}, "on_each_pair's_order": {"agree": 6, "disagree": 0}}, "rev-vdW-DF2 against r²SCAN+rVV10": {"on_each_member's_sign": {"agree": 4, "disagree": 0}, "on_each_pair's_order": {"agree": 6, "disagree": 0}, "mean_difference": 0.115, "mean_absolute_difference_as_percent_of_the_mean_size": 6.3, "mean_absolute_difference_in_changes_between_members_as_percent_of_their_mean_size": 5.5}, "RPBE-D3 against r²SCAN+rVV10": {"on_each_member's_sign": {"agree": 4, "disagree": 0}, "on_each_pair's_order": {"agree": 6, "disagree": 0}, "mean_difference": 0.095, "mean_absolute_difference_as_percent_of_the_mean_size": 5.2, "mean_absolute_difference_in_changes_between_members_as_percent_of_their_mean_size": 9.9}, "HSE06-D3 against r²SCAN+rVV10": {"on_each_member's_sign": {"agree": 4, "disagree": 0}, "on_each_pair's_order": {"agree": 6, "disagree": 0}, "mean_difference": -0.285, "mean_absolute_difference_as_percent_of_the_mean_size": 15.5, "mean_absolute_difference_in_changes_between_members_as_percent_of_their_mean_size": 13.2}, "ωB97M-V against r²SCAN+rVV10": {"on_each_member's_sign": {"agree": 4, "disagree": 0}, "on_each_pair's_order": {"agree": 6, "disagree": 0}, "mean_difference": -0.0375, "mean_absolute_difference_as_percent_of_the_mean_size": 2.0, "mean_absolute_difference_in_changes_between_members_as_percent_of_their_mean_size": 3.8}}}]}